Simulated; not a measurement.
{"material": "Pm-3m LaZn(110) on P2/c InTaO₄(110)", "family": "metals on semiconductors and insulators", "design": {"substrate": "InTaO4", "film": "LaZn", "fit": 1}, "method": "One abrupt interface between two stoichiometric slabs in vacuum, at 0 K, with the film strained to the substrate. Indices are on the axes of each space group's standard setting. Each crystal was relaxed beforehand in r²SCAN+rVV10 in VASP. The learned potential PET-MAD ranked its faces and endings, and with D3 chose the arrangement, and but for magnetic metals and some other magnets set the film's thinning and inner displacements and each slab's far face, which DFT holds as they are. r²SCAN+rVV10 in our DFT code (PAW, 480 eV, dipole correction) relaxed up to 6 Å on each side of the interface, and the same atoms of each slab alone, for up to three pairs of endings. The values are those of the pair with the highest work of separation less the cost of its two cuts, which is the potential's less what the bare slabs gain in DFT. Band edges are those of the unstrained bulk crystals in HSE06, plus any spin–orbit shift from r²SCAN in VASP, lined up by the atoms' potentials in each slab's middle, and followed to the interface along any field there.", "check_against_measurements": {"summary": "The barriers were compared with published measurements on 249 pairs, whatever face was measured and with a pair's two barriers related by its measured gap, and were 0.45 eV off for electrons and 0.53 for holes (root mean square), with the largest misses on wide gaps. Their differences between two substrates under one metal beat predicting none, though for electrons only narrowly without the gaps of over 5 eV, but those between two metals on one substrate didn't: they were 0.44 eV off against 0.38, though 70% of those measured at 0.2 eV or more had the right sign. The works were compared with those of 62 pairs, mostly from liquid drops on ceramics or glass and then raised by 28% (the median by which the solid metals' calculated surface energies exceed their liquids' measured surface tensions), and were 0.76 J/m² too high on average, most of all on nitrides, SiC and diamond, and their differences were worse than predicting none (1.04 against 0.54 J/m²). The dipole is unchecked. Where two metals' barriers were calculated to differ by 0.65 eV or more, the measured difference was typically a third of that, so a ranking of metals is the calculation's, and may not hold in real contacts. The 25 electron barriers that were calculated at 0.6 eV or less, with 1.5 eV or more for holes, were 0.5 eV too low on average. About a fifth of the library was added after this comparison: most of its magnets, ordered alloys and semimetals, every crystal of over 24 atoms, and those with Pr, Nd or a noble gas. Eleven electron barriers with those metals, seven of them Cr's, were then 0.77 eV off, or 0.43 without Cr on BN, which was 2.2 eV too low. Three more were stopped unfinished.", "properties": {"electron barrier": {"bar": "missed, with an error in a change of substrate of 0.63 eV, against a bar of 0.40 and 1.31 for predicting no change", "least_change_taken_as_resolved": "0.65 eV"}, "hole barrier": {"bar": "missed, with an error in a change of substrate of 0.80 eV, against a bar of 0.40 and 1.71 for predicting no change", "least_change_taken_as_resolved": "0.8 eV"}}, "failed": {"a barrier's change between two metals on one substrate": "an error of 0.44 eV, against a bar of 0.40 and 0.38 for predicting no change", "work of separation": "an error in a change of 1.04 J/m², against a bar of 0.45 and 0.54 for predicting no change"}}, "known_limit": "Against measurements of liquid metals on crystals with a gap, this method's works of separation did worse than predicting no change. They are those of ideal, clean faces, and can be many times the measured ones, above all on diamond, SiC and nitrides.", "warnings": ["Nothing tests how far the two crystals would react in time, or whether this interface could be grown. Other faces, endings or oxygen contents can give very different values."], "caution": "Some of these results are doubtful; see the notes after them.", "substrate": {"formula": "InTaO4", "space_group": "P2/c", "lattice_lengths_A": [4.837, 5.782, 5.162], "face": "(110)", "cells_in_the_ending": 1, "outer_planes_before_relaxing": "InTaO₂, O₂ at 0.8 Å, O₂ at 2.0 Å, InTaO₂ at 2.7 Å", "on_the_relaxed_bare_face": "each element's outermost atom lies at a depth of 0.0 Å for O, 0.6 Å for In and 0.7 Å for Ta", "hse06_gap_eV": 5.36, "r2scan_rvv10_gap_without_spin_orbit_coupling_eV": 4.31, "spin_orbit_coupling_included": true, "bare_ionisation_energy_eV": 8.13, "bare_electron_affinity_eV": 2.77}, "film": {"formula": "LaZn", "space_group": "Pm-3m", "lattice_lengths_A": [3.736, 3.736, 3.736], "face": "(110)", "cells_in_the_ending": 1, "outer_planes_before_relaxing": "LaZn, LaZn at 2.6 Å", "on_the_relaxed_bare_face": "each element's outermost atom lies at a depth of 0.0 Å for La and 0.1 Å for Zn", "note": "The lattice lengths are the unstrained crystal's, and the bare levels the strained film's.", "bare_work_function_eV": 3.18}, "fit": "2 cells of LaZn(110) on 1 of InTaO₄(110), with [1-10] along [001], in 38.9 Å² and 80 atoms; the film is strained by +1.0% and −2.5% in the plane and +0.5% along its normal", "values": {"electron_barrier_eV": 0.96, "hole_barrier_eV": 4.4, "work_of_separation_J_per_m2": 2.82, "shortest_distance_across_A": 2.3, "interface_dipole_eV": -0.55}, "standard_errors": {}, "definitions": {"electron_barrier_eV": "The substrate's conduction edge less the Fermi level.", "hole_barrier_eV": "The Fermi level less the substrate's valence edge.", "work_of_separation_J_per_m2": "The energy to part the interface into two relaxed slabs, with the film still strained.", "shortest_distance_across_A": "The shortest distance between an atom of the substrate and one of the film.", "interface_dipole_eV": "How far joining raises the film's levels against the substrate's, from where a common vacuum level puts them."}, "search": ["the learned potential PET-MAD, with D3's dispersion, relaxed 32 placings, and has a work of separation of 2.93 J/m² for this one", "InTaO₄ ends, before relaxing and in one cell of its face, in InTaO₂, O₂ at 0.8 Å, O₂ at 2.0 Å, InTaO₂ at 2.7 Å", "LaZn ends, before relaxing and in one cell of its face, in LaZn, LaZn at 2.6 Å"], "other_endings": [], "bonding": "shortest distance across 2.30 Å (La–O, the film's atom first); contacts within 1.17 times their covalent radii and 0.7 Å of both atoms' shortest: La–O 12.9 per nm² at 2.30–2.49 Å, Zn–In 2.6 per nm² at 2.74 Å, Zn–Ta 2.6 per nm² at 2.89 Å", "structure": {"cell_A": [[5.162, 0.0, 0.0], [-0.112, 7.537, 0.0], [0.0, 0.0, 44.8]], "symbols": "O O Ta In O O O O In Ta O O O O Ta In O O O O In Ta O O O O Ta In O O O O In Ta O O O O Ta In O O O O In Ta O O O O Ta In O O O O In Ta O O La Zn La Zn La Zn La Zn La Zn La Zn La Zn La Zn La Zn La Zn", "substrate_atoms": 60, "positions_from_the_learned_potential_A": [[1.81, 4.59, 7.11], [1.35, 1.1, 7.05], [1.33, 2.86, 7.77], [1.6, 6.63, 7.69], [4.77, 3.23, 8.19], [3.45, 7.23, 8.32], [2.21, 2.6, 9.4], [0.58, 6.27, 9.49], [4.05, 3.44, 10.12], [4.05, 7.19, 10.05], [4.89, 1.38, 10.3], [3.11, 5.31, 10.33], [2.5, 0.03, 11.1], [0.68, 3.96, 11.17], [1.46, 5.68, 11.36], [1.49, 1.87, 11.38], [4.99, 6.63, 11.9], [3.25, 2.86, 12.06], [2.21, 5.55, 13.09], [0.52, 1.78, 13.25], [3.98, 6.56, 13.76], [4.04, 2.77, 13.78], [4.79, 4.49, 13.97], [3.1, 0.88, 14.01], [2.4, 3.12, 14.84], [0.6, 7.04, 14.88], [1.46, 1.23, 15.07], [1.4, 4.98, 15.08], [4.98, 2.21, 15.6], [3.18, 5.99, 15.76], [2.21, 1.11, 16.8], [0.41, 4.89, 16.96], [3.98, 2.12, 17.47], [3.93, 5.87, 17.49], [4.79, 0.06, 17.68], [2.99, 3.98, 17.71], [2.29, 6.22, 18.55], [0.6, 2.61, 18.58], [1.35, 4.33, 18.78], [1.4, 0.54, 18.79], [4.87, 5.31, 19.31], [3.18, 1.55, 19.47], [2.03, 4.25, 20.55], [0.42, 0.42, 20.7], [3.83, 5.24, 21.08], [3.96, 1.42, 21.17], [4.66, 3.18, 21.38], [2.86, 7.11, 21.44], [2.36, 1.8, 22.36], [0.25, 5.77, 22.58], [1.29, 7.46, 22.59], [1.26, 3.61, 22.48], [5.02, 1.04, 23.03], [2.99, 4.69, 23.03], [2.24, 7.21, 24.19], [0.32, 3.82, 24.49], [3.93, 1.26, 24.89], [4.15, 5.16, 24.44], [4.86, 6.74, 25.16], [2.85, 4.89, 25.78], [1.57, 6.89, 37.75], [4.23, 1.23, 37.51], [4.15, 6.87, 35.0], [1.66, 1.23, 35.25], [1.57, 6.88, 32.46], [4.23, 1.23, 32.46], [4.18, 6.91, 29.88], [1.68, 1.22, 29.33], [1.55, 6.84, 26.59], [4.06, 1.52, 27.61], [1.63, 3.12, 37.75], [4.18, 5.0, 37.51], [4.2, 3.1, 35.0], [1.6, 5.0, 35.25], [1.62, 3.11, 32.46], [4.18, 5.0, 32.46], [4.22, 3.11, 30.04], [1.69, 5.0, 29.39], [1.5, 3.15, 26.7], [4.07, 4.73, 27.69]], "relaxed_positions_A": [[1.81, 4.59, 7.11], [1.35, 1.1, 7.05], [1.33, 2.86, 7.77], [1.6, 6.63, 7.69], [4.77, 3.23, 8.19], [3.45, 7.23, 8.32], [2.21, 2.6, 9.4], [0.58, 6.27, 9.49], [4.05, 3.44, 10.12], [4.05, 7.19, 10.05], [4.89, 1.38, 10.3], [3.11, 5.31, 10.33], [2.5, 0.03, 11.1], [0.68, 3.96, 11.17], [1.46, 5.68, 11.36], [1.49, 1.87, 11.38], [4.99, 6.63, 11.9], [3.25, 2.86, 12.06], [2.21, 5.55, 13.09], [0.52, 1.78, 13.25], [3.98, 6.56, 13.76], [4.04, 2.77, 13.78], [4.79, 4.49, 13.97], [3.1, 0.88, 14.01], [2.4, 3.12, 14.84], [0.6, 7.04, 14.88], [1.46, 1.23, 15.07], [1.4, 4.98, 15.08], [4.98, 2.21, 15.6], [3.18, 5.99, 15.76], [2.21, 1.11, 16.8], [0.41, 4.89, 16.96], [3.98, 2.12, 17.47], [3.93, 5.87, 17.49], [4.79, 0.06, 17.68], [2.99, 3.98, 17.71], [2.29, 6.22, 18.55], [0.6, 2.61, 18.58], [1.35, 4.33, 18.78], [1.4, 0.54, 18.79], [4.87, 5.31, 19.31], [3.18, 1.55, 19.47], [2.09, 4.25, 20.51], [0.42, 0.44, 20.67], [3.88, 5.25, 21.17], [3.96, 1.45, 21.19], [4.69, 3.18, 21.35], [2.88, 7.1, 21.46], [2.34, 1.81, 22.3], [0.43, 5.74, 22.41], [1.26, 7.47, 22.56], [1.29, 3.65, 22.49], [4.93, 0.98, 23.0], [3.07, 4.63, 23.12], [2.01, 7.42, 24.27], [0.38, 3.65, 24.42], [3.86, 1.2, 24.86], [4.08, 4.89, 24.71], [4.68, 6.59, 25.06], [2.51, 4.95, 25.82], [1.61, 6.82, 37.81], [4.28, 1.17, 37.57], [4.19, 6.8, 35.05], [1.7, 1.16, 35.31], [1.61, 6.81, 32.51], [4.28, 1.16, 32.51], [4.27, 6.84, 29.85], [1.8, 1.19, 29.38], [1.34, 6.78, 26.59], [3.92, 1.51, 27.58], [1.67, 3.05, 37.81], [4.22, 4.93, 37.57], [4.25, 3.04, 35.05], [1.64, 4.93, 35.31], [1.67, 3.05, 32.51], [4.22, 4.93, 32.51], [4.38, 3.03, 30.08], [1.82, 4.87, 29.41], [1.33, 3.06, 26.6], [4.02, 4.53, 27.58]], "largest_force_eV_per_A": 0.063}, "notes_on_the_results": {"warnings": ["The joined cell has rearranged, moving an atom of O in InTaO₄ by 2.4 Å, and another search could end elsewhere.", "The crystals have begun to react or mix, and the values include that. These atoms have lost at least half of their shortest bonds to their own crystal, and are bonded to the other: 1 O of InTaO₄ (from In to La).", "In the joined cell, through much of the slab of LaZn, some distances between neighbours have changed by about 0.4 Å beyond any strain, so it may no longer have the structure that is named."]}, "run_times": ["structure search with the learned potential PET-MAD and D3 (80 atoms): 170 s on 16 vCPUs (AMD EPYC).", "r²SCAN+rVV10 potentials and edges of a bulk crystal in our DFT code (12 atoms): 5 s on 16 vCPUs (AMD EPYC).", "HSE06 band edges of a bulk crystal in our DFT code (12 atoms): 8 s on 16 vCPUs (AMD EPYC).", "r²SCAN+rVV10 relaxation of a slab in our DFT code, 2 runs (60 to 80 atoms): 77 to 146 s each on 16 vCPUs (AMD EPYC).", "r²SCAN+rVV10 single point of a slab in our DFT code, 3 runs (20 to 80 atoms): 23 to 158 s each on 16 vCPUs (AMD EPYC, Intel Xeon).", "r²SCAN+rVV10 relaxation of a slab in our DFT code (20 atoms): 86 s on 16 vCPUs (AMD EPYC)."]}